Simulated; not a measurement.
{"formula": "BaAu2Ga", "space_group": "Pnma", "property": "Bader charges", "method": {"name": "r²SCAN, with Bader's analysis of the density", "program": "our DFT code", "known_error": "In our tests on over 100 crystals, our DFT code's and VASP's mean charges of an element differed by 0.01 e in the median, and by about 0.3 e at most, in perchlorates, where our DFT code's match a calculation with all the electrons."}, "notes": ["A Bader charge is not an oxidation state: in a salt it's usually smaller, and in an alloy it also counts how the atoms share the space.", "Our own script averages the atoms' charges, and gives any maximum of the density on a bond between two like atoms of a non-metal or metalloid to those atoms.", "Electrons between the atoms, as in an electride, count as an atom's unless the density has a maximum there.", "The values leave out spin–orbit coupling."], "structure": {"cell": {"a": 8.476, "b": 7.105, "c": 6.468}, "sites": [["Ba", "4c", 0.0219, 0.25, 0.1534], ["Au", "8d", 0.1804, 0.0546, 0.5801], ["Ga", "4c", 0.3601, 0.25, 0.8568]], "relaxed_in": "r²SCAN", "starting_structure": "a guess, made by putting other elements into a known structure and scaling its cell"}, "values": {"mean_charges_e": {"Ba": 1.32, "Au": -0.81, "Ga": 0.29}, "mean_basin_volumes_Å3": {"Ba": 25.5, "Au": 27.0, "Ga": 17.8}}, "ground_state": {"method": "r²SCAN", "program": "our DFT code", "energy_above_hull_meV_per_atom": 66, "magnetic_order": "none"}, "run_times": {"this_property": ["Our DFT code, r²SCAN single point with Bader charges (16 atoms, 240 k-points): 48 s on 16 vCPUs (Intel Xeon)."]}}